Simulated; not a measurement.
{"material": "C2/m TaAs₂(100) on Pnma GdAlO₃(100)", "family": "metals on semiconductors and insulators", "design": {"substrate": "GdAlO3", "film": "TaAs2", "fit": 1}, "method": "One abrupt interface between two stoichiometric slabs in vacuum, at 0 K, with the film strained to the substrate. Indices are on the axes of each space group's standard setting. Each crystal was relaxed beforehand in r²SCAN+rVV10 in VASP. The learned potential PET-MAD ranked its faces and endings, and with D3 chose the arrangement, and but for magnetic metals and some other magnets set the film's thinning and inner displacements and each slab's far face, which DFT holds as they are. r²SCAN+rVV10 in our DFT code (PAW, 480 eV, dipole correction) relaxed up to 6 Å on each side of the interface, and the same atoms of each slab alone, for up to three pairs of endings. The values are those of the pair with the highest work of separation less the cost of its two cuts, which is the potential's less what the bare slabs gain in DFT. Band edges are those of the unstrained bulk crystals in HSE06, plus any spin–orbit shift from r²SCAN in VASP, lined up by the atoms' potentials in each slab's middle, and followed to the interface along any field there.", "check_against_measurements": {"summary": "The barriers were compared with published measurements on 249 pairs, whatever face was measured and with a pair's two barriers related by its measured gap, and were 0.45 eV off for electrons and 0.53 for holes (root mean square), with the largest misses on wide gaps. Their differences between two substrates under one metal beat predicting none, though for electrons only narrowly without the gaps of over 5 eV, but those between two metals on one substrate didn't: they were 0.44 eV off against 0.38, though 70% of those measured at 0.2 eV or more had the right sign. The works were compared with those of 62 pairs, mostly from liquid drops on ceramics or glass and then raised by 28% (the median by which the solid metals' calculated surface energies exceed their liquids' measured surface tensions), and were 0.76 J/m² too high on average, most of all on nitrides, SiC and diamond, and their differences were worse than predicting none (1.04 against 0.54 J/m²). The dipole is unchecked. Where two metals' barriers were calculated to differ by 0.65 eV or more, the measured difference was typically a third of that, so a ranking of metals is the calculation's, and may not hold in real contacts. The 25 electron barriers that were calculated at 0.6 eV or less, with 1.5 eV or more for holes, were 0.5 eV too low on average. About a fifth of the library was added after this comparison: most of its magnets, ordered alloys and semimetals, every crystal of over 24 atoms, and those with Pr, Nd or a noble gas. Eleven electron barriers with those metals, seven of them Cr's, were then 0.77 eV off, or 0.43 without Cr on BN, which was 2.2 eV too low. Three more were stopped unfinished.", "properties": {"electron barrier": {"bar": "missed, with an error in a change of substrate of 0.63 eV, against a bar of 0.40 and 1.31 for predicting no change", "least_change_taken_as_resolved": "0.65 eV"}, "hole barrier": {"bar": "missed, with an error in a change of substrate of 0.80 eV, against a bar of 0.40 and 1.71 for predicting no change", "least_change_taken_as_resolved": "0.8 eV"}}, "failed": {"a barrier's change between two metals on one substrate": "an error of 0.44 eV, against a bar of 0.40 and 0.38 for predicting no change", "work of separation": "an error in a change of 1.04 J/m², against a bar of 0.45 and 0.54 for predicting no change"}}, "known_limit": "Against measurements of liquid metals on crystals with a gap, this method's works of separation did worse than predicting no change. They are those of ideal, clean faces, and can be many times the measured ones, above all on diamond, SiC and nitrides. Where our DFT code holds a lanthanide's 4f shell in the core, it uses pslibrary's PAW files with an added f projector. That projector was set by agreement with VASP, so a repeat in VASP isn't wholly independent.", "warnings": ["The 4f electrons of Gd are held in the core, as for a trivalent atom, by pslibrary's PAW files with an added f projector that was set by agreement with VASP.", "Nothing tests how far the two crystals would react in time, or whether this interface could be grown. Other faces, endings or oxygen contents can give very different values."], "caution": "Some of these results are doubtful; see the notes after them.", "substrate": {"formula": "GdAlO3", "space_group": "Pnma", "lattice_lengths_A": [5.278, 7.403, 5.214], "face": "(100)", "cells_in_the_ending": 1, "outer_planes_before_relaxing": "O₂, GdAl₂O₂ at 1.1 Å, Gd at 1.3 Å, O₂ at 2.3 Å", "on_the_relaxed_bare_face": "each element's outermost atom lies at a depth of 0.0 Å for O, 0.7 Å for Gd and 1.0 Å for Al", "hse06_gap_eV": 6.84, "r2scan_rvv10_gap_without_spin_orbit_coupling_eV": 5.81, "spin_orbit_coupling_included": true, "bare_ionisation_energy_eV": 7.83, "bare_electron_affinity_eV": 0.99}, "film": {"formula": "TaAs2", "space_group": "C2/m", "lattice_lengths_A": [9.348, 3.406, 7.78], "face": "(100)", "cells_in_the_ending": 1, "outer_planes_before_relaxing": "As, TaAs at 0.4 Å, TaAs at 2.1 Å, As at 2.5 Å", "on_the_relaxed_bare_face": "each element's outermost atom lies at a depth of 0.0 Å for As and 1.0 Å for Ta", "note": "The lattice lengths are the unstrained crystal's, and the bare levels the strained film's.", "bare_work_function_eV": 5.04}, "fit": "3 cells of TaAs₂(100) on 2 of GdAlO₃(100), with [001] along [010], in 77.2 Å² and 194 atoms; the film is strained by +2.1% and −4.9% in the plane and +1.2% along its normal", "values": {"electron_barrier_eV": 2.69, "hole_barrier_eV": 4.15, "work_of_separation_J_per_m2": 1.13, "shortest_distance_across_A": 2.0, "interface_dipole_eV": 1.37}, "standard_errors": {}, "definitions": {"electron_barrier_eV": "The substrate's conduction edge less the Fermi level.", "hole_barrier_eV": "The Fermi level less the substrate's valence edge.", "work_of_separation_J_per_m2": "The energy to part the interface into two relaxed slabs, with the film still strained.", "shortest_distance_across_A": "The shortest distance between an atom of the substrate and one of the film.", "interface_dipole_eV": "How far joining raises the film's levels against the substrate's, from where a common vacuum level puts them."}, "search": ["the learned potential PET-MAD, with D3's dispersion, relaxed 32 placings, and has a work of separation of 1.35 J/m² for this one", "GdAlO₃ ends, before relaxing and in one cell of its face, in O₂, GdAl₂O₂ at 1.1 Å, Gd at 1.3 Å, O₂ at 2.3 Å", "TaAs₂ ends, before relaxing and in one cell of its face, in As, TaAs at 0.4 Å, TaAs at 2.1 Å, As at 2.5 Å", "the potential has no spin, and was given Y in place of Gd"], "other_endings": [], "bonding": "shortest distance across 2.00 Å (As–O, the film's atom first); contacts within 1.17 times their covalent radii and 0.7 Å of both atoms' shortest: As–O 1.3 per nm² at 2.00 Å, Ta–O 2.6 per nm² at 2.07–2.08 Å, As–Gd 5.2 per nm² at 2.75–3.31 Å", "structure": {"cell_A": [[0.0, 7.403, 0.0], [-10.429, 0.0, 0.0], [0.0, 0.0, 43.2]], "symbols": "O O Gd O Al Al O Gd O O O O Gd O Al Al O Gd O O O O Gd O Al Al O Gd O O O O Gd O Al Al O Gd O O O O Gd O Al Al O Gd O O O O Gd O Al Al O Gd O O O O Gd O Al Al O Gd O O O O Gd O Al Al O Gd O O O O Gd O Al Al O Gd O O O O Gd O Al Al O Gd O O O O Gd O Al Al O Gd O O O O Gd O Al Al O Gd O O O O Gd O Al Al O Gd O O O O Gd O Al Al O Gd O O As As Ta Ta As As As As Ta Ta As As As As Ta Ta As As As As Ta Ta As As As As Ta Ta As As As As Ta Ta As As As As Ta Ta As As As As Ta Ta As As As As Ta Ta As As", "substrate_atoms": 140, "positions_from_the_learned_potential_A": [[-1.66, 3.58, 6.53], [-1.65, 0.12, 6.53], [-2.44, 5.55, 7.21], [-4.78, 1.85, 7.26], [-5.34, 0.09, 7.53], [-5.34, 3.61, 7.53], [-0.23, 5.55, 7.49], [-2.57, 1.85, 7.59], [-3.71, 4.0, 8.47], [-3.7, 7.11, 8.48], [-1.05, 3.39, 9.07], [-1.05, 0.31, 9.08], [-5.1, 5.55, 9.81], [-3.04, 1.85, 9.97], [-2.61, 0.01, 10.07], [-2.61, 3.69, 10.07], [-2.19, 5.55, 10.15], [-0.04, 1.85, 10.37], [-4.12, 4.01, 11.18], [-4.12, 7.09, 11.19], [-1.54, 3.39, 11.64], [-1.54, 0.32, 11.64], [-2.66, 5.55, 12.5], [-4.82, 1.85, 12.64], [-5.21, 0.0, 12.72], [-5.21, 3.7, 12.72], [-0.4, 5.55, 12.8], [-2.56, 1.85, 12.93], [-3.73, 4.0, 13.85], [-3.73, 7.1, 13.85], [-1.12, 3.4, 14.23], [-1.12, 0.3, 14.23], [-5.16, 5.55, 15.14], [-3.0, 1.85, 15.28], [-2.61, 0.0, 15.36], [-2.61, 3.7, 15.36], [-2.21, 5.55, 15.44], [-0.05, 1.85, 15.57], [-4.1, 4.0, 16.49], [-4.1, 7.1, 16.49], [-1.49, 3.4, 16.87], [-1.49, 0.3, 16.87], [-2.66, 5.55, 17.78], [-4.82, 1.85, 17.91], [-5.21, 0.0, 18.0], [-5.21, 3.7, 18.0], [-0.4, 5.55, 18.08], [-2.56, 1.85, 18.21], [-3.68, 4.02, 19.11], [-3.68, 7.09, 19.1], [-1.09, 3.41, 19.57], [-1.08, 0.3, 19.58], [-5.18, 5.55, 20.35], [-2.99, 1.85, 20.56], [-2.6, 7.39, 20.66], [-2.6, 3.72, 20.66], [-2.16, 5.56, 20.8], [-0.05, 1.87, 20.88], [-4.13, 4.03, 21.68], [-4.15, 7.07, 21.66], [-1.58, 3.44, 22.36], [-1.59, 0.28, 22.37], [-2.57, 5.54, 23.15], [-4.89, 1.84, 23.04], [-5.22, 7.3, 23.1], [-5.22, 3.78, 23.1], [-0.31, 5.59, 23.24], [-2.77, 1.88, 23.51], [-3.89, 3.92, 24.32], [-3.87, 7.09, 24.3], [-6.87, 3.58, 6.53], [-6.87, 0.12, 6.53], [-7.66, 5.55, 7.21], [-9.99, 1.85, 7.26], [-0.12, 0.09, 7.53], [-0.12, 3.61, 7.53], [-5.45, 5.55, 7.49], [-7.78, 1.85, 7.59], [-8.92, 4.0, 8.47], [-8.92, 7.11, 8.48], [-6.27, 3.39, 9.07], [-6.27, 0.31, 9.08], [-10.32, 5.55, 9.81], [-8.26, 1.85, 9.97], [-7.82, 0.01, 10.07], [-7.82, 3.69, 10.07], [-7.4, 5.55, 10.15], [-5.26, 1.85, 10.37], [-9.33, 4.01, 11.18], [-9.33, 7.09, 11.19], [-6.75, 3.39, 11.64], [-6.75, 0.32, 11.64], [-7.87, 5.55, 12.5], [-10.03, 1.85, 12.64], [0.0, 0.0, 12.72], [0.0, 3.7, 12.72], [-5.61, 5.55, 12.8], [-7.77, 1.85, 12.93], [-8.94, 4.0, 13.85], [-8.94, 7.1, 13.85], [-6.33, 3.4, 14.23], [-6.33, 0.3, 14.23], [-10.38, 5.55, 15.14], [-8.22, 1.85, 15.28], [-7.82, 0.0, 15.36], [-7.82, 3.7, 15.36], [-7.42, 5.55, 15.44], [-5.26, 1.85, 15.57], [-9.31, 4.0, 16.49], [-9.31, 7.1, 16.49], [-6.7, 3.4, 16.87], [-6.7, 0.3, 16.87], [-7.87, 5.55, 17.78], [-10.03, 1.85, 17.91], [0.0, 0.0, 18.0], [0.0, 3.7, 18.0], [-5.61, 5.55, 18.08], [-7.77, 1.85, 18.21], [-8.91, 4.02, 19.09], [-8.9, 7.08, 19.08], [-6.31, 3.4, 19.53], [-6.3, 0.3, 19.53], [-10.37, 5.55, 20.37], [-8.24, 1.85, 20.48], [-7.83, 0.01, 20.61], [-7.84, 3.69, 20.62], [-7.43, 5.55, 20.71], [-5.27, 1.85, 20.82], [-9.38, 3.97, 21.68], [-9.37, 7.15, 21.65], [-6.77, 3.36, 22.2], [-6.78, 0.32, 22.2], [-7.92, 5.52, 22.97], [-10.11, 1.84, 23.16], [-10.32, 7.36, 23.19], [-10.37, 3.77, 23.31], [-5.76, 5.54, 23.23], [-7.91, 1.84, 23.55], [-8.73, 3.86, 24.22], [-8.73, 7.16, 24.23], [-4.53, 6.13, 36.67], [-2.8, 3.08, 36.31], [-2.8, 0.46, 35.97], [-1.06, 4.24, 34.66], [-4.53, 1.65, 34.41], [-2.8, 6.2, 33.98], [-2.8, 3.71, 32.6], [-4.53, 0.87, 32.1], [-4.53, 5.68, 31.99], [-2.82, 2.02, 30.5], [-2.81, 6.83, 30.38], [-4.56, 3.97, 29.9], [-4.51, 1.49, 28.42], [-2.88, 6.05, 28.12], [-2.73, 3.48, 27.92], [-1.03, 6.94, 26.63], [-4.41, 4.52, 26.15], [-2.62, 1.53, 26.19], [-8.01, 6.13, 36.67], [-6.27, 3.08, 36.31], [-6.27, 0.46, 35.97], [-4.54, 4.24, 34.66], [-8.01, 1.65, 34.41], [-6.27, 6.2, 33.98], [-6.27, 3.71, 32.6], [-8.01, 0.87, 32.1], [-8.01, 5.68, 31.99], [-6.28, 2.0, 30.45], [-6.28, 6.79, 30.28], [-7.99, 3.97, 29.89], [-8.05, 1.51, 28.38], [-6.29, 6.03, 27.88], [-6.27, 3.42, 27.78], [-4.42, 7.14, 26.31], [-8.1, 4.55, 26.15], [-6.27, 1.52, 25.84], [-1.06, 6.13, 36.67], [-9.75, 3.08, 36.31], [-9.75, 0.46, 35.97], [-8.01, 4.24, 34.66], [-1.06, 1.65, 34.41], [-9.75, 6.2, 33.98], [-9.75, 3.71, 32.6], [-1.06, 0.87, 32.1], [-1.06, 5.68, 31.99], [-9.73, 2.03, 30.49], [-9.73, 6.84, 30.39], [-1.06, 4.0, 29.94], [-1.03, 1.45, 28.55], [-9.64, 6.07, 28.14], [-9.83, 3.51, 27.88], [-8.14, 7.16, 26.3], [-1.11, 4.38, 25.89], [-9.91, 1.54, 26.17]], "relaxed_positions_A": [[-1.66, 3.58, 6.53], [-1.65, 0.12, 6.53], [-2.44, 5.55, 7.21], [-4.78, 1.85, 7.26], [-5.34, 0.09, 7.53], [-5.34, 3.61, 7.53], [-0.23, 5.55, 7.49], [-2.57, 1.85, 7.59], [-3.71, 4.0, 8.47], [-3.7, 7.11, 8.48], [-1.05, 3.39, 9.07], [-1.05, 0.31, 9.08], [-5.1, 5.55, 9.81], [-3.04, 1.85, 9.97], [-2.61, 0.01, 10.07], [-2.61, 3.69, 10.07], [-2.19, 5.55, 10.15], [-0.04, 1.85, 10.37], [-4.12, 4.01, 11.18], [-4.12, 7.09, 11.19], [-1.54, 3.39, 11.64], [-1.54, 0.32, 11.64], [-2.66, 5.55, 12.5], [-4.82, 1.85, 12.64], [-5.21, 0.0, 12.72], [-5.21, 3.7, 12.72], [-0.4, 5.55, 12.8], [-2.56, 1.85, 12.93], [-3.73, 4.0, 13.85], [-3.73, 7.1, 13.85], [-1.12, 3.4, 14.23], [-1.12, 0.3, 14.23], [-5.16, 5.55, 15.14], [-3.0, 1.85, 15.28], [-2.61, 0.0, 15.36], [-2.61, 3.7, 15.36], [-2.21, 5.55, 15.44], [-0.05, 1.85, 15.57], [-4.1, 4.0, 16.49], [-4.1, 7.1, 16.49], [-1.49, 3.4, 16.87], [-1.49, 0.3, 16.87], [-2.66, 5.55, 17.78], [-4.82, 1.85, 17.91], [-5.21, 0.0, 18.0], [-5.21, 3.7, 18.0], [-0.4, 5.55, 18.08], [-2.56, 1.85, 18.21], [-3.72, 3.99, 19.12], [-3.71, 7.11, 19.12], [-1.11, 3.42, 19.54], [-1.11, 0.29, 19.55], [-5.19, 5.55, 20.39], [-2.96, 1.85, 20.58], [-2.6, 7.38, 20.66], [-2.6, 3.72, 20.65], [-2.2, 5.55, 20.74], [-0.07, 1.87, 20.89], [-4.1, 4.01, 21.72], [-4.11, 7.08, 21.71], [-1.55, 3.45, 22.29], [-1.56, 0.26, 22.31], [-2.59, 5.53, 23.16], [-4.89, 1.84, 23.07], [-5.19, 7.32, 23.14], [-5.19, 3.77, 23.13], [-0.29, 5.58, 23.14], [-2.72, 1.88, 23.52], [-3.87, 3.9, 24.36], [-3.85, 7.13, 24.36], [-6.87, 3.58, 6.53], [-6.87, 0.12, 6.53], [-7.66, 5.55, 7.21], [-9.99, 1.85, 7.26], [-0.12, 0.09, 7.53], [-0.12, 3.61, 7.53], [-5.45, 5.55, 7.49], [-7.78, 1.85, 7.59], [-8.92, 4.0, 8.47], [-8.92, 7.11, 8.48], [-6.27, 3.39, 9.07], [-6.27, 0.31, 9.08], [-10.32, 5.55, 9.81], [-8.26, 1.85, 9.97], [-7.82, 0.01, 10.07], [-7.82, 3.69, 10.07], [-7.4, 5.55, 10.15], [-5.26, 1.85, 10.37], [-9.33, 4.01, 11.18], [-9.33, 7.09, 11.19], [-6.75, 3.39, 11.64], [-6.75, 0.32, 11.64], [-7.87, 5.55, 12.5], [-10.03, 1.85, 12.64], [0.0, 0.0, 12.72], [0.0, 3.7, 12.72], [-5.61, 5.55, 12.8], [-7.77, 1.85, 12.93], [-8.94, 4.0, 13.85], [-8.94, 7.1, 13.85], [-6.33, 3.4, 14.23], [-6.33, 0.3, 14.23], [-10.38, 5.55, 15.14], [-8.22, 1.85, 15.28], [-7.82, 0.0, 15.36], [-7.82, 3.7, 15.36], [-7.42, 5.55, 15.44], [-5.26, 1.85, 15.57], [-9.31, 4.0, 16.49], [-9.31, 7.1, 16.49], [-6.7, 3.4, 16.87], [-6.7, 0.3, 16.87], [-7.87, 5.55, 17.78], [-10.03, 1.85, 17.91], [0.0, 0.0, 18.0], [0.0, 3.7, 18.0], [-5.61, 5.55, 18.08], [-7.77, 1.85, 18.21], [-8.93, 3.99, 19.1], [-8.93, 7.11, 19.11], [-6.33, 3.41, 19.51], [-6.33, 0.28, 19.51], [-10.37, 5.55, 20.43], [-8.2, 1.85, 20.53], [-7.82, 0.01, 20.63], [-7.84, 3.69, 20.62], [-7.47, 5.54, 20.69], [-5.26, 1.84, 20.82], [-9.36, 3.91, 21.69], [-9.32, 7.19, 21.71], [-6.73, 3.4, 22.19], [-6.73, 0.29, 22.18], [-7.91, 5.51, 23.03], [-10.2, 1.83, 23.2], [-10.34, 7.35, 23.22], [-10.37, 3.76, 23.3], [-5.71, 5.54, 23.26], [-7.94, 1.86, 23.5], [-8.76, 3.84, 24.2], [-8.79, 7.14, 24.34], [-4.5, 6.17, 36.74], [-2.77, 3.11, 36.38], [-2.77, 0.49, 36.04], [-1.03, 4.27, 34.73], [-4.5, 1.69, 34.48], [-2.77, 6.24, 34.05], [-2.77, 3.74, 32.67], [-4.5, 0.91, 32.17], [-4.51, 5.71, 32.06], [-2.78, 2.04, 30.57], [-2.77, 6.85, 30.44], [-4.51, 4.0, 29.98], [-4.47, 1.5, 28.49], [-2.83, 6.09, 28.15], [-2.69, 3.51, 27.99], [-0.97, 6.98, 26.67], [-4.34, 4.54, 26.21], [-2.61, 1.6, 26.25], [-7.98, 6.17, 36.74], [-6.24, 3.11, 36.38], [-6.24, 0.49, 36.04], [-4.51, 4.27, 34.73], [-7.98, 1.69, 34.48], [-6.24, 6.24, 34.05], [-6.24, 3.74, 32.67], [-7.98, 0.91, 32.17], [-7.98, 5.71, 32.06], [-6.25, 2.03, 30.53], [-6.25, 6.82, 30.36], [-7.96, 4.01, 29.97], [-8.04, 1.55, 28.45], [-6.25, 6.04, 27.93], [-6.21, 3.42, 27.86], [-4.4, 7.19, 26.35], [-8.0, 4.6, 26.3], [-6.25, 1.56, 25.82], [-1.03, 6.17, 36.74], [-9.72, 3.11, 36.38], [-9.72, 0.49, 36.04], [-7.98, 4.27, 34.73], [-1.03, 1.69, 34.48], [-9.72, 6.24, 34.05], [-9.72, 3.74, 32.67], [-1.03, 0.91, 32.17], [-1.03, 5.71, 32.06], [-9.7, 2.06, 30.56], [-9.7, 6.87, 30.47], [-1.02, 4.02, 30.02], [-1.0, 1.49, 28.58], [-9.61, 6.13, 28.19], [-9.79, 3.56, 27.97], [-8.11, 7.24, 26.31], [-1.09, 4.46, 25.87], [-9.89, 1.65, 26.17]], "largest_force_eV_per_A": 0.044}, "notes_on_the_results": {"warnings": ["TaAs₂ has few states at its Fermi level, which its faces, strain or doping can therefore move, and it's calculated without spin–orbit coupling."]}, "run_times": ["structure search with the learned potential PET-MAD and D3 (194 atoms): 413 s on 16 vCPUs (AMD EPYC).", "r²SCAN+rVV10 potentials and edges of a bulk crystal in our DFT code (20 atoms): 5 s on 16 vCPUs (AMD EPYC).", "HSE06 band edges of a bulk crystal in our DFT code (20 atoms): 28 s on 16 vCPUs (AMD EPYC).", "r²SCAN+rVV10 relaxation of a slab in our DFT code, 2 runs (140 to 194 atoms): 570 to 2,507 s each on 16 vCPUs (Intel Xeon).", "r²SCAN+rVV10 single point of a slab in our DFT code, 2 runs (140 to 194 atoms): 579 to 4,376 s each on 60 vCPUs (Intel Xeon).", "r²SCAN+rVV10 relaxation of a slab in our DFT code (54 atoms): 93 s on 16 vCPUs (Intel Xeon).", "r²SCAN+rVV10 single point of a slab in our DFT code (54 atoms): 384 s on 16 vCPUs (Intel Xeon)."]}